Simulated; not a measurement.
{"material": "P4/nmm NdOCl(001) on R-3m RbYS₂(0001)", "family": "junctions of semiconductors and insulators", "design": {"substrate": "RbYS2", "film": "NdOCl", "fit": 1}, "method": "One abrupt interface between two stoichiometric slabs in vacuum, at 0 K, with the film strained to the substrate. Indices are on the axes of each space group's standard setting. Each crystal was relaxed beforehand in r²SCAN+rVV10 in VASP. The learned potential PET-MAD ranked its faces and endings, and with D3 chose the arrangement, and but for magnetic metals and some other magnets set the film's thinning and inner displacements and each slab's far face, which DFT holds as they are. r²SCAN+rVV10 in our DFT code (PAW, 480 eV, dipole correction) relaxed up to 6 Å on each side of the interface, and the same atoms of each slab alone, for up to three pairs of endings. The values are those of the pair with the highest work of separation less the cost of its two cuts, which is the potential's less what the bare slabs gain in DFT. Band edges are those of the unstrained bulk crystals in HSE06, plus any spin–orbit shift from r²SCAN in VASP, lined up by the atoms' potentials in each slab's middle, and followed to the interface along any field there.", "check_against_measurements": {"summary": "The valence offsets were compared with published measurements on 103 pairs, whatever face was measured, and the conduction offsets on 40, many of them derived from measured gaps. They were 0.91 and 0.93 eV off (root mean square). Half of the valence offsets were within 0.38 eV, but 19 missed by over 1 eV, and the worst by 3.9 eV. Sorted afterwards, those with a face that is said to be made neutral by a partly filled plane, or with a warning of a field, did no better than predicting no change, and those with a gap of over 6 eV were about 1.2 eV off. The work and the dipole are unchecked. About a fifth of the library was added after this comparison: most of its magnets, ordered alloys and semimetals, every crystal of over 24 atoms, and those with Pr, Nd or a noble gas.", "properties": {"valence offset": {"bar": "missed, with a mean error in a change of 0.92 eV, against a bar of 0.35 and 1.76 for predicting no change", "least_change_taken_as_resolved": "0.95 eV"}, "conduction offset": {"bar": "missed, with a mean error in a change of 0.70 eV, against a bar of 0.35 and 1.42 for predicting no change", "least_change_taken_as_resolved": "0.95 eV"}}}, "known_limit": "Our DFT code often warns that a k-mesh, which is shifted off Γ, lacks the crystal's symmetry. For 107 bulk crystals with that warning, the HSE06 gaps were within 0.1 eV of VASP's. Its effect on the slabs is untested.", "warnings": ["The 4f electrons of Nd are held in the core, as for a trivalent atom, by pslibrary's PAW files with an added f projector that was set by agreement with VASP.", "In real NdOCl, 4f levels can lie inside this gap, which may then be narrower by half an eV or more, and neither code has them.", "Nothing tests how far the two crystals would react in time, or whether this interface could be grown. Other faces, endings or oxygen contents can give very different values."], "caution": "Some of these results are doubtful; see the notes after them.", "substrate": {"formula": "RbYS2", "space_group": "R-3m", "lattice_lengths_A": [4.047, 4.047, 22.85], "face": "(0001)", "cells_in_the_ending": 2, "outer_planes_before_relaxing": "Rb, S₂ at 2.3 Å", "on_the_relaxed_bare_face": "each element's outermost atom lies at a depth of 0.0 Å for Rb, 2.0 Å for S and 3.5 Å for Y", "hse06_gap_eV": 3.22, "r2scan_rvv10_gap_without_spin_orbit_coupling_eV": 2.65, "spin_orbit_coupling_included": true, "bare_ionisation_energy_eV": 2.21, "bare_electron_affinity_eV": -1.01}, "film": {"formula": "NdOCl", "space_group": "P4/nmm", "lattice_lengths_A": [4.031, 4.031, 6.765], "face": "(001)", "cells_in_the_ending": 1, "outer_planes_before_relaxing": "Cl, Nd at 1.3 Å, O₂ at 2.5 Å", "on_the_relaxed_bare_face": "each element's outermost atom lies at a depth of 0.0 Å for Cl, 1.4 Å for Nd and 2.5 Å for O", "note": "The lattice lengths are the unstrained crystal's, and the bare levels the strained film's.", "hse06_gap_eV": 5.94, "r2scan_rvv10_gap_without_spin_orbit_coupling_eV": 5.06, "spin_orbit_coupling_included": true, "bare_ionisation_energy_eV": 8.05, "bare_electron_affinity_eV": 2.11}, "fit": "5 cells of NdOCl(001) on 6 of RbYS₂(0001), with [100] along [11-20], in 85.1 Å² and 162 atoms; the film is strained by +4.3% and +0.4% in the plane and −2.6% along its normal", "values": {"valence_offset_eV": -5.36, "conduction_offset_eV": -2.64, "work_of_separation_J_per_m2": 0.15, "shortest_distance_across_A": 3.51, "interface_dipole_eV": 0.48, "alignment": "staggered (type II), with the lower conduction edge in NdOCl and the higher valence edge in RbYS₂"}, "standard_errors": {"valence_offset_eV": 0.2, "conduction_offset_eV": 0.2, "interface_dipole_eV": 0.2}, "definitions": {"valence_offset_eV": "The film's valence edge less the substrate's.", "conduction_offset_eV": "The film's conduction edge less the substrate's.", "work_of_separation_J_per_m2": "The energy to part the interface into two relaxed slabs, with the film still strained.", "shortest_distance_across_A": "The shortest distance between an atom of the substrate and one of the film.", "interface_dipole_eV": "How far joining raises the film's levels against the substrate's, from where a common vacuum level puts them.", "standard_errors": "Rough allowances for tied endings, a field in a slab, charge in r²SCAN's bands or a semimetal's gap on the k-mesh. They aren't statistical, and leave out the method's own error."}, "search": ["the learned potential PET-MAD, with D3's dispersion, relaxed 32 placings, and has a work of separation of 0.34 J/m² for this one", "RbYS₂(0001) is made neutral by a partly filled outer plane, and ends, before relaxing and in 2 cells of its face, in Rb, S₂ at 2.3 Å", "NdOCl ends, before relaxing and in one cell of its face, in Cl, Nd at 1.3 Å, O₂ at 2.5 Å", "the potential has no spin, and was given La in place of Nd"], "other_endings": [], "bonding": "shortest distance across 3.51 Å (Cl–Rb, the film's atom first); contacts within 1.17 times their covalent radii and 0.7 Å of both atoms' shortest: Cl–Rb 7.0 per nm² at 3.51–3.73 Å, Nd–Rb 2.3 per nm² at 4.29–4.33 Å", "structure": {"cell_A": [[-2.024, 3.505, 0.0], [-18.214, -10.516, 0.0], [0.0, 0.0, 57.6]], "symbols": "Rb S S Y Y S S Rb Rb S S Y Y S S Rb Rb S S Y Y S S Rb Rb S S Y Y S S Rb Rb S S Y Y S S Rb Rb S S Y Y S S Rb Rb S S Y Y S S Rb Rb S S Y Y S S Rb Rb S S Y Y S S Rb Cl Nd O O Nd Cl Cl Nd O O Nd Cl Cl Nd O O Nd Cl Cl Nd O O Nd Cl Cl Nd O O Nd Cl Cl Nd O O Nd Cl Cl Nd O O Nd Cl Cl Nd O O Nd Cl Cl Nd O O Nd Cl Cl Nd O O Nd Cl Cl Nd O O Nd Cl Cl Nd O O Nd Cl Cl Nd O O Nd Cl Cl Nd O O Nd Cl Cl Nd O O Nd Cl", "substrate_atoms": 72, "positions_from_the_learned_potential_A": [[-4.07, -0.02, 6.97], [-6.07, -1.16, 9.04], [-2.04, -1.17, 9.01], [-2.01, 1.17, 10.47], [-4.07, -2.35, 10.52], [-4.04, 0.01, 11.98], [-0.02, -0.01, 11.98], [-2.02, -1.17, 14.29], [-6.07, -1.17, 14.29], [-4.05, -2.34, 16.62], [-2.02, 1.17, 16.62], [-0.0, 0.0, 18.1], [-4.05, 0.0, 18.1], [-2.02, -1.17, 19.57], [-6.07, -1.17, 19.57], [-2.02, 1.17, 21.9], [-4.05, -2.34, 21.9], [-4.06, -0.0, 24.16], [-18.2, -10.5, 24.16], [-6.08, -1.17, 25.7], [-2.01, -1.16, 25.67], [-2.03, 1.17, 27.12], [-4.03, -2.32, 27.14], [-4.02, 0.02, 29.26], [-10.15, -3.52, 6.97], [-12.14, -4.67, 9.04], [-8.11, -4.68, 9.01], [-8.08, -2.33, 10.47], [-10.14, -5.85, 10.52], [-10.11, -3.5, 11.98], [-6.09, -3.51, 11.98], [-8.1, -4.67, 14.29], [-12.14, -4.67, 14.29], [-10.12, -5.84, 16.62], [-8.1, -2.34, 16.62], [-6.07, -3.51, 18.1], [-10.12, -3.51, 18.1], [-8.1, -4.67, 19.57], [-12.14, -4.67, 19.57], [-8.1, -2.34, 21.9], [-10.12, -5.84, 21.9], [-10.14, -3.51, 24.14], [-6.05, -3.49, 24.15], [-12.17, -4.69, 25.7], [-10.1, -1.16, 25.63], [-8.1, -2.34, 27.07], [-10.11, -5.83, 27.11], [-10.06, -3.47, 29.19], [-16.22, -7.03, 6.97], [-18.21, -8.17, 9.04], [-14.18, -8.18, 9.01], [-14.15, -5.84, 10.47], [-16.21, -9.36, 10.52], [-16.18, -7.0, 11.98], [-12.16, -7.02, 11.98], [-14.17, -8.18, 14.29], [-18.21, -8.18, 14.29], [-16.19, -9.35, 16.62], [-14.17, -5.84, 16.62], [-12.14, -7.01, 18.1], [-16.19, -7.01, 18.1], [-14.17, -8.18, 19.57], [-18.21, -8.18, 19.57], [-14.17, -5.84, 21.9], [-16.19, -9.35, 21.9], [-16.21, -7.01, 24.16], [-12.13, -7.0, 24.16], [-18.24, -8.19, 25.7], [-14.15, -8.17, 25.67], [-14.18, -5.84, 27.12], [-16.19, -9.33, 27.13], [-16.2, -7.01, 29.25], [-15.5, -6.6, 50.63], [-12.67, -7.3, 49.23], [-14.49, -8.35, 48.03], [-13.68, -5.55, 48.02], [-15.5, -6.6, 46.83], [-12.67, -7.3, 45.46], [-15.5, -6.6, 43.76], [-12.67, -7.3, 42.45], [-14.49, -8.35, 41.33], [-13.68, -5.55, 41.3], [-15.5, -6.6, 40.18], [-12.67, -7.3, 38.87], [-15.5, -6.6, 37.17], [-12.67, -7.3, 35.89], [-14.49, -8.35, 34.66], [-13.68, -5.55, 34.64], [-15.48, -6.59, 33.49], [-12.72, -7.34, 31.92], [-11.86, -4.5, 50.63], [-9.03, -5.2, 49.23], [-10.84, -6.25, 48.03], [-10.04, -3.44, 48.02], [-11.86, -4.49, 46.83], [-9.02, -5.2, 45.46], [-11.86, -4.5, 43.76], [-9.02, -5.19, 42.45], [-10.85, -6.25, 41.33], [-10.04, -3.44, 41.3], [-11.86, -4.49, 40.18], [-9.02, -5.2, 38.87], [-11.86, -4.5, 37.17], [-9.03, -5.2, 35.86], [-10.85, -6.25, 34.63], [-10.04, -3.45, 34.6], [-11.88, -4.51, 33.47], [-9.04, -5.21, 31.96], [-8.22, -2.39, 50.63], [-5.38, -3.09, 49.23], [-7.2, -4.14, 48.03], [-6.39, -1.34, 48.02], [-8.22, -2.39, 46.83], [-5.38, -3.09, 45.46], [-8.22, -2.39, 43.76], [-5.38, -3.09, 42.45], [-7.2, -4.14, 41.33], [-6.4, -1.34, 41.3], [-8.22, -2.39, 40.18], [-5.38, -3.09, 38.87], [-8.22, -2.39, 37.17], [-5.38, -3.09, 35.88], [-7.2, -4.14, 34.64], [-6.39, -1.34, 34.64], [-8.2, -2.38, 33.48], [-5.33, -3.07, 31.95], [-4.58, -0.29, 50.63], [-1.74, -0.99, 49.23], [-3.56, -2.04, 48.03], [-2.75, 0.76, 48.02], [-4.57, -0.29, 46.83], [-1.74, -0.99, 45.46], [-4.57, -0.29, 43.76], [-1.74, -0.99, 42.45], [-3.56, -2.04, 41.33], [-2.75, 0.76, 41.3], [-4.57, -0.29, 40.18], [-1.74, -0.99, 38.87], [-4.57, -0.29, 37.17], [-1.73, -0.99, 35.86], [-3.56, -2.04, 34.66], [-2.74, 0.77, 34.6], [-4.58, -0.29, 33.48], [-1.82, -1.05, 31.87], [-19.15, -8.7, 50.63], [-16.31, -9.4, 49.23], [-18.13, -10.45, 48.03], [-17.32, -7.65, 48.02], [-19.15, -8.7, 46.83], [-16.31, -9.4, 45.46], [-19.14, -8.7, 43.76], [-16.31, -9.4, 42.45], [-18.13, -10.45, 41.33], [-17.32, -7.65, 41.3], [-19.14, -8.7, 40.18], [-16.31, -9.4, 38.87], [-19.14, -8.7, 37.17], [-16.31, -9.41, 35.85], [-18.13, -10.46, 34.6], [-17.33, -7.66, 34.61], [-19.14, -8.7, 33.44], [-18.27, -5.88, 31.93]], "relaxed_positions_A": [[-4.07, -0.02, 6.97], [-6.07, -1.16, 9.04], [-2.04, -1.17, 9.01], [-2.01, 1.17, 10.47], [-4.07, -2.35, 10.52], [-4.04, 0.01, 11.98], [-0.02, -0.01, 11.98], [-2.02, -1.17, 14.29], [-6.07, -1.17, 14.29], [-4.05, -2.34, 16.62], [-2.02, 1.17, 16.62], [0.0, 0.0, 18.1], [-4.05, 0.0, 18.1], [-2.02, -1.17, 19.57], [-6.07, -1.17, 19.57], [-2.02, 1.17, 21.9], [-4.05, -2.34, 21.9], [-4.05, -0.0, 24.24], [-18.2, -10.51, 24.24], [-6.09, -1.18, 25.73], [-2.0, -1.16, 25.71], [-2.03, 1.17, 27.2], [-4.04, -2.33, 27.2], [-4.03, 0.01, 29.21], [-10.15, -3.52, 6.97], [-12.14, -4.67, 9.04], [-8.11, -4.68, 9.01], [-8.08, -2.33, 10.47], [-10.14, -5.85, 10.52], [-10.11, -3.5, 11.98], [-6.09, -3.51, 11.98], [-8.1, -4.67, 14.29], [-12.14, -4.67, 14.29], [-10.12, -5.84, 16.62], [-8.1, -2.34, 16.62], [-6.07, -3.51, 18.1], [-10.12, -3.51, 18.1], [-8.1, -4.67, 19.57], [-12.14, -4.67, 19.57], [-8.1, -2.34, 21.9], [-10.12, -5.84, 21.9], [-10.13, -3.51, 24.23], [-6.05, -3.49, 24.23], [-12.17, -4.69, 25.73], [-10.1, -1.16, 25.68], [-8.1, -2.34, 27.17], [-10.12, -5.84, 27.18], [-10.1, -3.49, 29.17], [-16.22, -7.03, 6.97], [-18.21, -8.17, 9.04], [-14.18, -8.18, 9.01], [-14.15, -5.84, 10.47], [-16.21, -9.36, 10.52], [-16.18, -7.0, 11.98], [-12.16, -7.02, 11.98], [-14.17, -8.18, 14.29], [-18.21, -8.18, 14.29], [-16.19, -9.35, 16.62], [-14.17, -5.84, 16.62], [-12.14, -7.01, 18.1], [-16.19, -7.01, 18.1], [-14.17, -8.18, 19.57], [-18.21, -8.18, 19.57], [-14.17, -5.84, 21.9], [-16.19, -9.35, 21.9], [-16.2, -7.02, 24.24], [-12.14, -7.01, 24.23], [-18.23, -8.19, 25.74], [-14.15, -8.17, 25.7], [-14.17, -5.84, 27.19], [-16.19, -9.34, 27.2], [-16.18, -7.0, 29.2], [-15.5, -6.6, 50.49], [-12.67, -7.3, 49.08], [-14.49, -8.35, 47.89], [-13.68, -5.54, 47.87], [-15.5, -6.6, 46.69], [-12.67, -7.3, 45.32], [-15.5, -6.6, 43.61], [-12.67, -7.3, 42.3], [-14.49, -8.35, 41.19], [-13.68, -5.55, 41.15], [-15.5, -6.6, 40.03], [-12.67, -7.3, 38.73], [-15.5, -6.6, 37.02], [-12.67, -7.3, 35.73], [-14.49, -8.35, 34.62], [-13.67, -5.54, 34.59], [-15.49, -6.59, 33.46], [-12.72, -7.34, 32.06], [-11.86, -4.5, 50.49], [-9.02, -5.19, 49.08], [-10.84, -6.25, 47.89], [-10.03, -3.44, 47.87], [-11.86, -4.49, 46.69], [-9.02, -5.19, 45.32], [-11.86, -4.5, 43.61], [-9.02, -5.19, 42.3], [-10.85, -6.25, 41.19], [-10.04, -3.44, 41.15], [-11.86, -4.49, 40.03], [-9.02, -5.19, 38.73], [-11.86, -4.5, 37.02], [-9.02, -5.2, 35.7], [-10.85, -6.25, 34.58], [-10.03, -3.44, 34.55], [-11.88, -4.51, 33.44], [-9.03, -5.21, 32.03], [-8.22, -2.39, 50.49], [-5.38, -3.09, 49.08], [-7.2, -4.14, 47.89], [-6.39, -1.34, 47.87], [-8.22, -2.39, 46.69], [-5.38, -3.09, 45.32], [-8.21, -2.39, 43.61], [-5.38, -3.09, 42.3], [-7.2, -4.14, 41.19], [-6.39, -1.34, 41.15], [-8.21, -2.39, 40.03], [-5.38, -3.09, 38.73], [-8.21, -2.39, 37.02], [-5.38, -3.09, 35.73], [-7.2, -4.14, 34.58], [-6.4, -1.34, 34.58], [-8.19, -2.38, 33.43], [-5.32, -3.06, 32.07], [-4.57, -0.29, 50.49], [-1.74, -0.99, 49.08], [-3.56, -2.04, 47.89], [-2.75, 0.76, 47.87], [-4.57, -0.29, 46.69], [-1.74, -0.99, 45.32], [-4.57, -0.29, 43.61], [-1.74, -0.99, 42.3], [-3.56, -2.04, 41.19], [-2.75, 0.76, 41.15], [-4.57, -0.29, 40.03], [-1.74, -0.99, 38.73], [-4.57, -0.29, 37.02], [-1.73, -0.99, 35.71], [-3.56, -2.04, 34.62], [-2.74, 0.77, 34.55], [-4.58, -0.3, 33.46], [-1.81, -1.04, 32.01], [-19.15, -8.7, 50.49], [-16.31, -9.4, 49.08], [-18.13, -10.45, 47.89], [-17.32, -7.65, 47.87], [-19.14, -8.7, 46.69], [-16.31, -9.4, 45.32], [-19.14, -8.7, 43.61], [-16.31, -9.4, 42.3], [-18.13, -10.45, 41.19], [-17.32, -7.65, 41.15], [-19.14, -8.7, 40.03], [-16.31, -9.4, 38.73], [-19.14, -8.7, 37.02], [-16.32, -9.41, 35.71], [-18.13, -10.46, 34.55], [-17.33, -7.66, 34.55], [-19.14, -8.7, 33.41], [-18.26, -5.86, 32.02]], "largest_force_eV_per_A": 0.025}, "notes_on_the_results": {"warnings": ["RbYS₂'s bare levels, and so the dipole, are those of its partly filled plane, and may be far from a real surface's. So may the line-up, where the crystals hardly bond.", "In r²SCAN's narrower gaps the two crystals' bands overlap, so charge that passes between them may make the offsets too small."]}, "run_times": ["structure search with the learned potential PET-MAD and D3 (162 atoms): 121 s on 16 vCPUs (Intel Xeon).", "r²SCAN+rVV10 potentials and edges of a bulk crystal in our DFT code, 2 runs (4 to 6 atoms): 5 to 6 s each on 16 vCPUs (AMD EPYC, Intel Xeon).", "HSE06 band edges of a bulk crystal in our DFT code (4 atoms): 7 s on 16 vCPUs (AMD EPYC).", "HSE06 band edges of a bulk crystal in our DFT code (6 atoms): 30 s on 16 vCPUs (Intel Xeon).", "r²SCAN+rVV10 relaxation of a slab in our DFT code, 3 runs (72 to 162 atoms): 111 to 1,931 s each on 16 vCPUs (Intel Xeon).", "r²SCAN+rVV10 single point of a slab in our DFT code, 3 runs (72 to 162 atoms): 44 to 827 s each on 16 vCPUs (AMD EPYC, Intel Xeon)."]}